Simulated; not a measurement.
{"formula": "Ca3Y3Sn4", "space_group": "Amm2", "property": "plasma frequency and Fermi velocity", "method": {"name": "r²SCAN", "program": "The DFT code and BoltzTraP2 26.3.1", "known_error": "In our tests on 28 metals, its plasma frequencies missed the measured ones by 13% in the median and were mostly too high, most of all in the magnets Fe and FeSn, at 1.7 and 2.6 times the measured."}, "notes": ["BoltzTraP2 interpolated the bands from 771 irreducible k-points. The sums over the Fermi surface are at 300 K, without spin–orbit coupling. The plasma frequency is Drude's, unscreened. All electrons are taken to have one mean free path λ, which isn't calculated. Correlations that make electrons heavier are left out."], "structure": {"cell": {"a": 4.528, "b": 11.351, "c": 11.506}, "sites": [["Ca", "2a", 0, 0, 0], ["Ca", "4e", 0.5, 0.2483, 0.0754], ["Y", "2a", 0, 0, 0.6539], ["Y", "4d", 0, 0.1732, 0.3274], ["Sn", "2b", 0.5, 0, 0.2075], ["Sn", "2b", 0.5, 0, 0.456], ["Sn", "4e", 0.5, 0.1276, 0.8217]], "relaxed_in": "r²SCAN", "starting_structure": "a guess, made by putting other elements into a known structure and scaling its cell"}, "values": {"plasma_frequency_eV": 1.52, "rms_fermi_velocity_1e5_m_per_s": 2.28, "resistivity_times_mean_free_path_1e-16_ohm_m2": 51.0, "lowest_plasma_frequency_eV": 1.35, "highest_plasma_frequency_eV": 1.68, "resistivity_times_mean_free_path_along_best_axis_1e-16_ohm_m2": 42.0, "resistivity_times_mean_free_path_along_worst_axis_1e-16_ohm_m2": 62.8}, "ground_state": {"method": "r²SCAN", "program": "dft", "energy_above_hull_meV_per_atom": 92, "magnetic_order": "none"}, "notes_on_the_results": {"notes": ["The plasma frequency is 1.68 eV along c, 1.51 along b and 1.35 along a, with a root mean square of 1.52. On their own k-mesh, these sums have 0.50 states per eV and atom at the Fermi level.", "The resistivity times λ is 42.0 × 10⁻¹⁶ Ω m² along c, 52.6 along b and 62.8 along a, with a harmonic mean of 51.0."]}, "run_times": {"this_property": ["r²SCAN single point with band energies, 7 runs (10 atoms, 168 k-points): from 13 s (bands at 52 k-points) to 74 s (bands at 771 k-points) on 16 vCPUs, summing to 4.3 min.", "BoltzTraP2, band interpolation and Boltzmann transport, 4 runs (10 atoms, 6 bands): from 2 s (52 irreducible k-points) to 5 s (771 irreducible k-points) on 4 vCPUs (AMD EPYC), summing to 12 s.", "Together these used 69 vCPU-minutes."]}}